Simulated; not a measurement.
{"step": "Al(CH3)2* → Al(CH3)* + CH3*", "face": "Ni₂Al₃(10-11)", "method": "r²SCAN+rVV10 single points in two plane-wave PAW programs, our DFT code and VASP 6.6.1 (at 600 eV, mostly on its GW or hard potentials, with real-space projectors and from a rough start in RPBE), on a saddle and the minima on its two sides, as rev-vdW-DF2 made them from a learned potential's path. They share the slab of 90 atoms, the k-mesh and the smearing. Both values are without spin, so that they can be compared. rev-vdW-DF2 found no moment at the saddle, though r²SCAN may have a lower, magnetic state. The minima needn't be the lowest states of the reactants and products, and a star marks what is adsorbed. This tests the programs, and says nothing of the functional's own error.", "bonded": {"before": "Al to 4 Al; C to 1 Al", "top": "Al to 4 Al; C to 1 Al", "after": "Al to 4 Al; C to 1 Al"}, "top_above_the_minimum_before_it_eV": {"our DFT code": 0.056, "VASP": 0.057, "difference": "0.001 eV, of values near zero"}, "top_above_the_minimum_after_it_eV": {"our DFT code": 0.076, "VASP": 0.07, "difference": "0.006 eV, of values near zero"}, "run_times": ["r²SCAN+rVV10 single point on a slab in our DFT code, with a search for lower electronic states, 3 runs (99 atoms): 162 to 234 s each on 16 vCPUs (AMD EPYC, Intel Xeon)."]}